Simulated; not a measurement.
{"material": "I4/m Ta₄N₅(001) on Fm-3m CaSe(100)", "family": "metals on semiconductors and insulators", "design": {"substrate": "CaSe", "film": "Ta4N5", "fit": 1}, "method": "One abrupt interface between two stoichiometric slabs in vacuum, at 0 K, with the film strained to the substrate. Indices are on the axes of each space group's standard setting. Each crystal was relaxed beforehand in r²SCAN+rVV10 in VASP. The learned potential PET-MAD ranked its faces and endings, and with D3 chose the arrangement, and but for magnetic metals and some other magnets set the film's thinning and inner displacements and each slab's far face, which DFT holds as they are. r²SCAN+rVV10 in our DFT code (PAW, 480 eV, dipole correction) relaxed up to 6 Å on each side of the interface, and the same atoms of each slab alone, for up to three pairs of endings. The values are those of the pair with the highest work of separation less the cost of its two cuts, which is the potential's less what the bare slabs gain in DFT. Band edges are those of the unstrained bulk crystals in HSE06, plus any spin–orbit shift from r²SCAN in VASP, lined up by the atoms' potentials in each slab's middle, and followed to the interface along any field there.", "check_against_measurements": {"summary": "The barriers were compared with published measurements on 249 pairs, whatever face was measured and with a pair's two barriers related by its measured gap, and were 0.45 eV off for electrons and 0.53 for holes (root mean square), with the largest misses on wide gaps. Their differences between two substrates under one metal beat predicting none, though for electrons only narrowly without the gaps of over 5 eV, but those between two metals on one substrate didn't: they were 0.44 eV off against 0.38, though 70% of those measured at 0.2 eV or more had the right sign. The works were compared with those of 62 pairs, mostly from liquid drops on ceramics or glass and then raised by 28% (the median by which the solid metals' calculated surface energies exceed their liquids' measured surface tensions), and were 0.76 J/m² too high on average, most of all on nitrides, SiC and diamond, and their differences were worse than predicting none (1.04 against 0.54 J/m²). The dipole is unchecked. Where two metals' barriers were calculated to differ by 0.65 eV or more, the measured difference was typically a third of that, so a ranking of metals is the calculation's, and may not hold in real contacts. The 25 electron barriers that were calculated at 0.6 eV or less, with 1.5 eV or more for holes, were 0.5 eV too low on average. About a fifth of the library was added after this comparison: most of its magnets, ordered alloys and semimetals, every crystal of over 24 atoms, and those with Pr, Nd or a noble gas. Eleven electron barriers with those metals, seven of them Cr's, were then 0.77 eV off, or 0.43 without Cr on BN, which was 2.2 eV too low. Three more were stopped unfinished.", "properties": {"electron barrier": {"bar": "missed, with an error in a change of substrate of 0.63 eV, against a bar of 0.40 and 1.31 for predicting no change", "least_change_taken_as_resolved": "0.65 eV"}, "hole barrier": {"bar": "missed, with an error in a change of substrate of 0.80 eV, against a bar of 0.40 and 1.71 for predicting no change", "least_change_taken_as_resolved": "0.8 eV"}}, "failed": {"a barrier's change between two metals on one substrate": "an error of 0.44 eV, against a bar of 0.40 and 0.38 for predicting no change", "work of separation": "an error in a change of 1.04 J/m², against a bar of 0.45 and 0.54 for predicting no change"}}, "known_limit": "Against measurements of liquid metals on crystals with a gap, this method's works of separation did worse than predicting no change. They are those of ideal, clean faces, and can be many times the measured ones, above all on diamond, SiC and nitrides. Our DFT code often warns that a k-mesh, which is shifted off Γ, lacks the crystal's symmetry. For 107 bulk crystals with that warning, the HSE06 gaps were within 0.1 eV of VASP's. Its effect on the slabs is untested.", "warnings": ["Nothing tests how far the two crystals would react in time, or whether this interface could be grown. Other faces, endings or oxygen contents can give very different values."], "substrate": {"formula": "CaSe", "space_group": "Fm-3m", "lattice_lengths_A": [5.92, 5.92, 5.92], "face": "(100)", "cells_in_the_ending": 1, "outer_planes_before_relaxing": "CaSe, CaSe at 3.0 Å", "on_the_relaxed_bare_face": "each element's outermost atom lies at a depth of 0.0 Å for Se and 0.1 Å for Ca", "hse06_gap_eV": 2.85, "r2scan_rvv10_gap_without_spin_orbit_coupling_eV": 2.46, "spin_orbit_coupling_included": true, "bare_ionisation_energy_eV": 5.03, "bare_electron_affinity_eV": 2.19}, "film": {"formula": "Ta4N5", "space_group": "I4/m", "lattice_lengths_A": [6.849, 6.849, 4.263], "face": "(001)", "cells_in_the_ending": 1, "outer_planes_before_relaxing": "Ta₄N₅, Ta₄N₅ at 2.1 Å", "on_the_relaxed_bare_face": "each element's outermost atom lies at a depth of 0.0 Å for N and 0.4 Å for Ta", "note": "The lattice lengths are the unstrained crystal's, and the bare levels the strained film's.", "bare_work_function_eV": 2.82}, "fit": "2 cells of Ta₄N₅(001) on 5 of CaSe(100), with [1-10] along [01-3], in 87.6 Å² and 178 atoms; the film is strained by −3.4% and −3.4% in the plane and +1.4% along its normal", "values": {"electron_barrier_eV": 0.36, "hole_barrier_eV": 2.49, "work_of_separation_J_per_m2": 0.78, "shortest_distance_across_A": 2.47, "interface_dipole_eV": 0.27}, "standard_errors": {}, "definitions": {"electron_barrier_eV": "The substrate's conduction edge less the Fermi level.", "hole_barrier_eV": "The Fermi level less the substrate's valence edge.", "work_of_separation_J_per_m2": "The energy to part the interface into two relaxed slabs, with the film still strained.", "shortest_distance_across_A": "The shortest distance between an atom of the substrate and one of the film.", "interface_dipole_eV": "How far joining raises the film's levels against the substrate's, from where a common vacuum level puts them."}, "search": ["the learned potential PET-MAD, with D3's dispersion, relaxed 32 placings, and has a work of separation of 0.78 J/m² for this one", "CaSe ends, before relaxing and in one cell of its face, in CaSe, CaSe at 3.0 Å", "Ta₄N₅ ends, before relaxing and in one cell of its face, in Ta₄N₅, Ta₄N₅ at 2.1 Å"], "other_endings": [], "bonding": "shortest distance across 2.47 Å (N–Ca, the film's atom first); contacts within 1.17 times their covalent radii and 0.7 Å of both atoms' shortest: N–Ca 2.3 per nm² at 2.47–2.77 Å, Ta–Se 4.6 per nm² at 2.89–3.00 Å, Ta–Ca 4.6 per nm² at 3.26–3.29 Å", "structure": {"cell_A": [[4.186, 8.373, 0.0], [-8.373, 4.186, 0.0], [0.0, 0.0, 46.08]], "symbols": "Ca Se Ca Se Ca Se Ca Se Ca Se Ca Se Ca Se Ca Se Ca Se Ca Se Ca Se Ca Se Ca Se Ca Se Ca Se Ca Se Ca Se Ca Se Ca Se Ca Se Ca Se Ca Se Ca Se Ca Se Ca Se Ca Se Ca Se Ca Se Ca Se Ca Se Ca Se Ca Se Ca Se Ca Se Ca Se Ta Ta Ta Ta N N N N N Ta Ta Ta Ta N N N N N Ta Ta Ta Ta N N N N N Ta Ta Ta Ta N N N N N Ta Ta Ta Ta N N N N N Ta Ta Ta Ta N N N N N Ta Ta Ta Ta N N N N N Ta Ta Ta Ta N N N N N Ta Ta Ta Ta N N N N N Ta Ta Ta Ta N N N N N Ta Ta Ta Ta N N N N N Ta Ta Ta Ta N N N N N", "substrate_atoms": 70, "positions_from_the_learned_potential_A": [[-4.19, 4.19, 7.24], [-2.09, 6.28, 7.13], [-2.09, 6.28, 10.09], [-4.19, 4.19, 10.13], [-4.19, 4.19, 13.07], [-2.09, 6.28, 13.07], [-2.09, 6.28, 16.03], [-4.19, 4.19, 16.03], [-4.19, 4.19, 18.99], [-2.09, 6.28, 18.99], [-2.13, 6.27, 21.92], [-4.23, 4.18, 21.97], [-4.29, 4.21, 24.88], [-2.18, 6.27, 24.96], [-4.19, 8.37, 7.24], [-2.09, 10.46, 7.13], [-2.09, 10.47, 10.09], [-4.19, 8.37, 10.13], [-4.19, 8.37, 13.07], [-2.09, 10.47, 13.07], [-2.09, 10.47, 16.03], [-4.19, 8.37, 16.03], [-4.19, 8.37, 18.99], [-2.09, 10.47, 18.99], [-2.09, 10.43, 21.93], [-4.18, 8.37, 21.92], [-4.17, 8.35, 24.86], [-2.1, 10.35, 24.97], [-4.19, 12.56, 7.24], [-6.28, 6.28, 7.13], [-6.28, 6.28, 10.09], [4.18, 8.37, 10.13], [0.0, 0.0, 13.07], [-6.28, 6.28, 13.07], [-6.28, 6.28, 16.03], [0.0, 0.0, 16.03], [0.0, 0.0, 18.99], [-6.28, 6.28, 18.99], [-6.27, 6.31, 21.92], [-8.34, 4.19, 21.96], [-8.28, 4.17, 24.83], [-6.27, 6.37, 24.96], [0.0, 4.19, 7.24], [2.09, 6.28, 7.13], [2.09, 6.28, 10.09], [-0.0, 4.19, 10.13], [0.0, 4.19, 13.07], [2.09, 6.28, 13.07], [2.09, 6.28, 16.03], [0.0, 4.19, 16.03], [0.0, 4.19, 18.99], [2.09, 6.28, 18.99], [2.13, 6.27, 21.93], [0.0, 4.22, 21.97], [0.02, 4.29, 24.88], [2.21, 6.25, 24.97], [0.0, 8.37, 7.24], [-2.09, 2.09, 7.13], [-2.09, 2.09, 10.09], [-0.0, 8.37, 10.13], [0.0, 8.37, 13.07], [-2.09, 2.09, 13.07], [-2.09, 2.09, 16.03], [0.0, 8.37, 16.03], [0.0, 8.37, 18.99], [-2.09, 2.09, 18.99], [-2.1, 2.11, 21.93], [0.01, 8.34, 21.96], [-0.01, 8.28, 24.83], [-2.1, 2.12, 24.81], [-4.61, 5.4, 38.5], [-3.7, 11.1, 38.5], [-0.73, 10.8, 38.5], [-7.59, 5.7, 38.5], [-6.25, 4.07, 38.95], [3.37, 8.61, 38.75], [-3.31, 3.7, 38.74], [-5.89, 7.01, 38.74], [-2.43, 9.51, 38.74], [-2.55, 9.48, 36.5], [-5.76, 7.02, 36.5], [3.36, 8.74, 36.5], [-3.3, 3.58, 36.5], [-2.06, 1.97, 36.43], [-0.87, 10.8, 36.49], [-7.43, 5.7, 36.49], [-3.69, 11.26, 36.49], [-4.62, 5.25, 36.49], [-4.66, 5.34, 34.35], [-3.65, 11.17, 34.35], [-0.79, 10.85, 34.34], [-7.52, 5.66, 34.35], [-6.25, 4.07, 34.31], [3.33, 8.66, 34.32], [-3.26, 3.66, 34.32], [-5.84, 7.05, 34.32], [-2.46, 9.46, 34.32], [-2.56, 9.51, 32.05], [-5.75, 6.99, 32.04], [3.4, 8.75, 32.16], [-3.33, 3.57, 32.16], [-2.06, 1.97, 32.21], [-0.86, 10.75, 32.21], [-7.45, 5.76, 32.21], [-3.74, 11.23, 32.2], [-4.56, 5.28, 32.18], [-4.63, 5.34, 29.94], [-3.69, 11.17, 29.97], [-0.86, 10.83, 30.04], [-7.45, 5.68, 30.03], [-6.25, 4.07, 30.04], [3.33, 8.7, 30.07], [-3.27, 3.62, 30.06], [-5.77, 7.08, 29.89], [-2.54, 9.43, 29.9], [-2.5, 9.69, 27.83], [-5.81, 6.82, 27.8], [3.39, 8.73, 28.09], [-3.33, 3.58, 28.06], [-2.06, 1.96, 27.84], [-0.79, 10.76, 27.84], [-7.52, 5.74, 27.82], [-3.83, 11.23, 27.74], [-4.48, 5.27, 27.68], [1.67, 7.5, 38.5], [-1.61, 4.83, 38.5], [1.36, 4.52, 38.5], [-1.31, 7.8, 38.5], [0.03, 6.16, 38.95], [-2.91, 6.52, 38.75], [-5.41, 9.98, 38.74], [0.39, 9.1, 38.74], [-0.33, 3.23, 38.74], [-0.46, 3.21, 36.5], [0.52, 9.11, 36.5], [-2.92, 6.64, 36.5], [-5.39, 9.86, 36.5], [-4.16, 8.25, 36.43], [1.22, 4.52, 36.49], [-1.15, 7.79, 36.49], [-1.6, 4.98, 36.49], [1.66, 7.34, 36.49], [1.62, 7.43, 34.35], [-1.56, 4.89, 34.35], [1.3, 4.57, 34.34], [-1.24, 7.75, 34.35], [0.03, 6.16, 34.31], [-2.95, 6.56, 34.32], [-5.36, 9.94, 34.32], [0.44, 9.15, 34.32], [-0.37, 3.18, 34.32], [-0.47, 3.24, 32.15], [0.53, 9.08, 32.16], [-2.89, 6.66, 32.05], [-5.42, 9.85, 32.06], [-4.16, 8.25, 32.13], [1.24, 4.48, 32.19], [-1.18, 7.85, 32.19], [-1.66, 4.96, 32.21], [1.72, 7.36, 32.22], [1.63, 7.36, 30.05], [-1.58, 4.95, 30.02], [1.31, 4.53, 29.96], [-1.25, 7.78, 29.96], [0.03, 6.16, 30.04], [-2.98, 6.64, 29.89], [-5.33, 9.87, 29.9], [0.48, 9.15, 30.07], [-0.42, 3.18, 30.06], [-0.45, 3.24, 28.07], [0.51, 9.07, 28.08], [-2.72, 6.6, 27.8], [2.79, 5.72, 27.83], [-4.16, 8.27, 27.36], [1.24, 4.39, 27.72], [-1.18, 7.93, 27.71], [-1.64, 4.89, 27.81], [1.71, 7.42, 27.85]], "relaxed_positions_A": [[-4.19, 4.19, 7.24], [-2.09, 6.28, 7.13], [-2.09, 6.28, 10.09], [-4.19, 4.19, 10.13], [-4.19, 4.19, 13.07], [-2.09, 6.28, 13.07], [-2.09, 6.28, 16.03], [-4.19, 4.19, 16.03], [-4.19, 4.19, 18.99], [-2.09, 6.28, 18.99], [-2.13, 6.29, 21.94], [-4.24, 4.21, 21.97], [-4.35, 4.31, 24.96], [-2.19, 6.31, 24.89], [-4.19, 8.37, 7.24], [-2.09, 10.46, 7.13], [-2.09, 10.47, 10.09], [-4.19, 8.37, 10.13], [-4.19, 8.37, 13.07], [-2.09, 10.47, 13.07], [-2.09, 10.47, 16.03], [-4.19, 8.37, 16.03], [-4.19, 8.37, 18.99], [-2.09, 10.47, 18.99], [-2.1, 10.46, 21.95], [-4.18, 8.39, 21.9], [-4.18, 8.38, 24.87], [-2.11, 10.4, 24.92], [-4.19, 12.56, 7.24], [-6.28, 6.28, 7.13], [-6.28, 6.28, 10.09], [4.18, 8.37, 10.13], [0.0, 0.0, 13.07], [-6.28, 6.28, 13.07], [-6.28, 6.28, 16.03], [0.0, 0.0, 16.03], [0.0, 0.0, 18.99], [-6.28, 6.28, 18.99], [-6.29, 6.34, 21.93], [-8.36, 4.22, 21.96], [-8.26, 4.21, 24.87], [-6.31, 6.43, 24.9], [0.0, 4.19, 7.24], [2.09, 6.28, 7.13], [2.09, 6.28, 10.09], [-0.0, 4.19, 10.13], [0.0, 4.19, 13.07], [2.09, 6.28, 13.07], [2.09, 6.28, 16.03], [0.0, 4.19, 16.03], [0.0, 4.19, 18.99], [2.09, 6.28, 18.99], [2.12, 6.29, 21.95], [-0.0, 4.24, 21.98], [0.04, 4.4, 24.99], [2.21, 6.32, 24.92], [0.0, 8.37, 7.24], [-2.09, 2.09, 7.13], [-2.09, 2.09, 10.09], [-0.0, 8.37, 10.13], [0.0, 8.37, 13.07], [-2.09, 2.09, 13.07], [-2.09, 2.09, 16.03], [0.0, 8.37, 16.03], [0.0, 8.37, 18.99], [-2.09, 2.09, 18.99], [-2.1, 2.15, 21.97], [0.01, 8.37, 21.95], [-0.05, 8.31, 24.86], [-2.13, 2.24, 24.88], [-4.6, 5.36, 38.44], [-3.69, 11.06, 38.44], [-0.72, 10.76, 38.43], [-7.58, 5.66, 38.44], [-6.24, 4.02, 38.89], [3.38, 8.57, 38.68], [-3.31, 3.66, 38.67], [-5.88, 6.96, 38.68], [-2.42, 9.46, 38.68], [-2.54, 9.44, 36.43], [-5.76, 6.97, 36.44], [3.37, 8.69, 36.43], [-3.29, 3.54, 36.43], [-2.06, 1.93, 36.37], [-0.87, 10.76, 36.42], [-7.43, 5.65, 36.43], [-3.69, 11.21, 36.43], [-4.61, 5.2, 36.43], [-4.65, 5.29, 34.29], [-3.65, 11.12, 34.28], [-0.79, 10.8, 34.27], [-7.51, 5.61, 34.28], [-6.24, 4.02, 34.25], [3.34, 8.61, 34.25], [-3.26, 3.62, 34.25], [-5.84, 7.01, 34.25], [-2.46, 9.41, 34.25], [-2.57, 9.46, 32.04], [-5.72, 6.94, 32.1], [3.38, 8.72, 32.1], [-3.32, 3.54, 32.1], [-2.06, 1.94, 32.09], [-0.86, 10.71, 32.15], [-7.44, 5.72, 32.14], [-3.76, 11.18, 32.13], [-4.53, 5.24, 32.07], [-4.63, 5.3, 29.79], [-3.64, 11.13, 29.94], [-0.83, 10.82, 29.98], [-7.44, 5.6, 29.96], [-6.22, 4.03, 29.97], [3.33, 8.6, 30.01], [-3.26, 3.63, 29.97], [-5.81, 7.02, 29.9], [-2.48, 9.38, 29.9], [-2.49, 9.68, 27.8], [-5.82, 6.72, 27.73], [3.39, 8.69, 28.02], [-3.3, 3.51, 27.95], [-2.05, 1.9, 27.87], [-0.8, 10.71, 27.78], [-7.49, 5.67, 27.74], [-3.84, 11.16, 27.72], [-4.45, 5.23, 27.57], [1.68, 7.45, 38.44], [-1.6, 4.78, 38.44], [1.37, 4.48, 38.43], [-1.3, 7.75, 38.44], [0.04, 6.11, 38.89], [-2.9, 6.47, 38.68], [-5.4, 9.94, 38.67], [0.4, 9.05, 38.68], [-0.32, 3.18, 38.68], [-0.45, 3.16, 36.43], [0.52, 9.06, 36.44], [-2.91, 6.6, 36.43], [-5.38, 9.82, 36.43], [-4.15, 8.21, 36.37], [1.23, 4.48, 36.42], [-1.15, 7.75, 36.43], [-1.59, 4.93, 36.43], [1.67, 7.3, 36.43], [1.63, 7.38, 34.29], [-1.55, 4.84, 34.28], [1.31, 4.52, 34.27], [-1.23, 7.71, 34.28], [0.04, 6.12, 34.25], [-2.94, 6.52, 34.25], [-5.35, 9.9, 34.25], [0.44, 9.1, 34.25], [-0.36, 3.13, 34.25], [-0.47, 3.19, 32.1], [0.54, 9.04, 32.1], [-2.88, 6.62, 32.08], [-5.4, 9.77, 32.06], [-4.14, 8.2, 32.08], [1.25, 4.4, 32.11], [-1.17, 7.82, 32.11], [-1.65, 4.91, 32.13], [1.73, 7.31, 32.16], [1.61, 7.32, 30.01], [-1.54, 4.89, 29.93], [1.31, 4.5, 29.88], [-1.24, 7.7, 29.87], [0.04, 6.1, 29.98], [-2.97, 6.53, 29.89], [-5.32, 9.87, 29.91], [0.44, 9.09, 30.0], [-0.36, 3.12, 29.99], [-0.46, 3.17, 27.97], [0.54, 9.03, 28.01], [-2.66, 6.55, 27.73], [2.75, 5.68, 27.8], [-4.14, 8.24, 27.34], [1.26, 4.33, 27.66], [-1.18, 7.9, 27.65], [-1.62, 4.86, 27.72], [1.71, 7.35, 27.81]], "largest_force_eV_per_A": 0.05}, "run_times": ["structure search with the learned potential PET-MAD and D3 (178 atoms): 437 s on 16 vCPUs (AMD EPYC).", "r²SCAN+rVV10 potentials and edges of a bulk crystal in our DFT code (2 atoms): 9 s on 16 vCPUs (AMD EPYC).", "HSE06 band edges of a bulk crystal in our DFT code (2 atoms): 5 s on 16 vCPUs (AMD EPYC).", "r²SCAN+rVV10 relaxation of a slab in our DFT code, 3 runs (70 to 178 atoms): 55 to 943 s each on 16 vCPUs (Intel Xeon).", "r²SCAN+rVV10 single point of a slab in our DFT code (178 atoms): 276 s on 60 vCPUs (Intel Xeon).", "r²SCAN+rVV10 single point of a slab in our DFT code, 2 runs (70 to 108 atoms): 110 to 190 s each on 16 vCPUs (Intel Xeon)."]}